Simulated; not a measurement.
{"series": "Interstitials diffusing along the Σ11 (113)[1-10] symmetric tilt boundary of Al3Sc (L12)", "what_changes": "the moving element", "about": "These values are gathered from the members' own records, and the series may have further members that aren't given here. A pair of members is compared in the methods that have both. The methods disagree on it if two put it in opposite orders, each by more than any stated margin, and it's otherwise too close to tell if one is within that margin. Signs are counted likewise. A percentage is null where the mean size is within the margin. Agreement between methods doesn't show that they're right.", "quantities": [{"quantity": "migration barrier in the easiest direction, in eV", "methods_and_checks": ["r²SCAN forms and saddles in the DFT code, from a learned potential's search, with the other methods as single points on those structures, scaled to their own lattices. They're at 0 K, with one defect in a small periodic cell. Each migration barrier counts from the lowest state in its own cell, so a boundary that binds the mover can have a higher one than the crystal and still carry more. A migration barrier leaves out the cost of forming the defect. Antisites weren't sought beside a guest, while one of the host's own defects stands for any small group that was found with that atom less or more. Too few measurements could be compared to pass or fail our migration barriers in conducting compounds. The mean error of r²SCAN was 1.56 eV for 3 loosely measured activation energies of guests in films of TiN (205% of their size, with all of ours too high). Such measurements disagree widely, and a film may have open gaps between its grains."], "members": [{"member": "H as an interstitial", "r²SCAN": 0.65, "PBEsol": 0.61, "RPBE": 0.57}, {"member": "B as an interstitial", "r²SCAN": 1.65, "PBEsol": 1.68, "RPBE": 1.47}, {"member": "C as an interstitial", "r²SCAN": 1.02, "PBEsol": 1.07, "RPBE": 0.95}, {"member": "N as an interstitial", "r²SCAN": 1.04, "PBEsol": 1.08, "RPBE": 0.88}, {"member": "O as an interstitial", "r²SCAN": 1.08, "PBEsol": 1.01, "RPBE": 0.99}, {"member": "F as an interstitial", "r²SCAN": 0.94, "PBEsol": 0.85, "RPBE": 0.81}, {"member": "the Al interstitial", "r²SCAN": 0.8, "PBEsol": 0.71, "RPBE": 0.74}, {"member": "the Sc interstitial", "note": "In the perfect crystal its lowest form is Sc on Al and what that has displaced, which in r²SCAN is 0.26 eV under the lowest listed one with no antisite. For the Sc interstitial, at the boundary: its route along [1-10] passes a form with an atom on another element's site, and such routes weren't sought systematically.", "r²SCAN": 1.6, "PBEsol": 1.65, "RPBE": 1.43}], "agreement": {"margin": 0.05, "all methods": {"on_each_member's_sign": {"agree": 8, "disagree": 0}, "on_each_pair's_order": {"agree": 24, "disagree": 2, "too_close_to_tell": 2}}, "PBEsol against r²SCAN": {"on_each_member's_sign": {"agree": 8, "disagree": 0}, "on_each_pair's_order": {"agree": 24, "disagree": 1, "too_close_to_tell": 3}, "mean_difference": -0.015, "mean_absolute_difference_as_percent_of_the_mean_size": 5.2, "mean_absolute_difference_in_changes_between_members_as_percent_of_their_mean_size": 18.2}, "RPBE against r²SCAN": {"on_each_member's_sign": {"agree": 8, "disagree": 0}, "on_each_pair's_order": {"agree": 24, "disagree": 0, "too_close_to_tell": 4}, "mean_difference": -0.118, "mean_absolute_difference_as_percent_of_the_mean_size": 10.7, "mean_absolute_difference_in_changes_between_members_as_percent_of_their_mean_size": 14.2}}}, {"quantity": "segregation energy of the lowest state, in eV (negative where it's bound)", "methods_and_checks": ["r²SCAN forms and saddles in the DFT code, from a learned potential's search, with the other methods as single points on those structures, scaled to their own lattices. They're at 0 K, with one defect in a small periodic cell. Each migration barrier counts from the lowest state in its own cell, so a boundary that binds the mover can have a higher one than the crystal and still carry more. A migration barrier leaves out the cost of forming the defect. Antisites weren't sought beside a guest, while one of the host's own defects stands for any small group that was found with that atom less or more. Too few measurements could be compared to pass or fail our migration barriers in conducting compounds. The mean error of r²SCAN was 1.56 eV for 3 loosely measured activation energies of guests in films of TiN (205% of their size, with all of ours too high). Such measurements disagree widely, and a film may have open gaps between its grains."], "members": [{"member": "H as an interstitial", "r²SCAN": -0.81, "PBEsol": -0.69, "RPBE": -0.73}, {"member": "B as an interstitial", "r²SCAN": -1.52, "PBEsol": -1.48, "RPBE": -1.29}, {"member": "C as an interstitial", "r²SCAN": -0.43, "PBEsol": -0.41, "RPBE": -0.37}, {"member": "N as an interstitial", "r²SCAN": -0.69, "PBEsol": -0.56, "RPBE": -0.57}, {"member": "O as an interstitial", "r²SCAN": -1.14, "PBEsol": -1.06, "RPBE": -0.99}, {"member": "F as an interstitial", "r²SCAN": -1.32, "PBEsol": -1.15, "RPBE": -1.17}, {"member": "the Al interstitial", "r²SCAN": -1.59, "PBEsol": -1.48, "RPBE": -1.47}, {"member": "the Sc interstitial", "note": "In the perfect crystal its lowest form is Sc on Al and what that has displaced, which in r²SCAN is 0.26 eV under the lowest listed one with no antisite. For the Sc interstitial, at the boundary: its route along [1-10] passes a form with an atom on another element's site, and such routes weren't sought systematically. For the Sc interstitial, in the perfect crystal: its lowest form has an atom on another element's site, and might come apart. For the Sc interstitial, in the perfect crystal: its route in any direction passes a form with an atom on another element's site, and such routes weren't sought systematically.", "r²SCAN": -2.1, "PBEsol": -2.07, "RPBE": -1.89}], "agreement": {"margin": 0.05, "all methods": {"on_each_member's_sign": {"agree": 8, "disagree": 0}, "on_each_pair's_order": {"agree": 27, "disagree": 0, "too_close_to_tell": 1}}, "PBEsol against r²SCAN": {"on_each_member's_sign": {"agree": 8, "disagree": 0}, "on_each_pair's_order": {"agree": 27, "disagree": 0, "too_close_to_tell": 1}, "mean_difference": 0.0875, "mean_absolute_difference_as_percent_of_the_mean_size": 7.3, "mean_absolute_difference_in_changes_between_members_as_percent_of_their_mean_size": 9.8}, "RPBE against r²SCAN": {"on_each_member's_sign": {"agree": 8, "disagree": 0}, "on_each_pair's_order": {"agree": 28, "disagree": 0}, "mean_difference": 0.14, "mean_absolute_difference_as_percent_of_the_mean_size": 11.7, "mean_absolute_difference_in_changes_between_members_as_percent_of_their_mean_size": 10.6}}}, {"quantity": "migration barrier in the easiest direction less the perfect crystal's, in eV", "methods_and_checks": ["r²SCAN forms and saddles in the DFT code, from a learned potential's search, with the other methods as single points on those structures, scaled to their own lattices. They're at 0 K, with one defect in a small periodic cell. Each migration barrier counts from the lowest state in its own cell, so a boundary that binds the mover can have a higher one than the crystal and still carry more. A migration barrier leaves out the cost of forming the defect. Antisites weren't sought beside a guest, while one of the host's own defects stands for any small group that was found with that atom less or more. Too few measurements could be compared to pass or fail our migration barriers in conducting compounds. The mean error of r²SCAN was 1.56 eV for 3 loosely measured activation energies of guests in films of TiN (205% of their size, with all of ours too high). Such measurements disagree widely, and a film may have open gaps between its grains."], "members": [{"member": "H as an interstitial", "r²SCAN": 0.49, "PBEsol": 0.41, "RPBE": 0.42}, {"member": "B as an interstitial", "r²SCAN": -0.08, "PBEsol": 0.04, "RPBE": -0.1}, {"member": "C as an interstitial", "r²SCAN": -0.96, "PBEsol": -0.84, "RPBE": -0.8}, {"member": "N as an interstitial", "r²SCAN": -0.02, "PBEsol": -0.02, "RPBE": -0.03}, {"member": "O as an interstitial", "r²SCAN": 0.49, "PBEsol": 0.58, "RPBE": 0.47}, {"member": "F as an interstitial", "r²SCAN": 0.35, "PBEsol": 0.34, "RPBE": 0.32}, {"member": "the Al interstitial", "r²SCAN": 0.72, "PBEsol": 0.67, "RPBE": 0.68}, {"member": "the Sc interstitial", "note": "In the perfect crystal its lowest form is Sc on Al and what that has displaced, which in r²SCAN is 0.26 eV under the lowest listed one with no antisite. For the Sc interstitial, at the boundary: its route along [1-10] passes a form with an atom on another element's site, and such routes weren't sought systematically. For the Sc interstitial, in the perfect crystal: its lowest form has an atom on another element's site, and might come apart. For the Sc interstitial, in the perfect crystal: its route in any direction passes a form with an atom on another element's site, and such routes weren't sought systematically.", "r²SCAN": 0.8, "PBEsol": 0.83, "RPBE": 0.64}], "agreement": {"margin": 0.05, "all methods": {"on_each_member's_sign": {"agree": 6, "disagree": 0, "too_close_to_tell": 2}, "on_each_pair's_order": {"agree": 25, "disagree": 1, "too_close_to_tell": 2}}, "PBEsol against r²SCAN": {"on_each_member's_sign": {"agree": 6, "disagree": 0, "too_close_to_tell": 2}, "on_each_pair's_order": {"agree": 26, "disagree": 1, "too_close_to_tell": 1}, "mean_difference": 0.0275, "mean_absolute_difference_as_percent_of_the_mean_size": 12.8, "mean_absolute_difference_in_changes_between_members_as_percent_of_their_mean_size": 14.3}, "RPBE against r²SCAN": {"on_each_member's_sign": {"agree": 7, "disagree": 0, "too_close_to_tell": 1}, "on_each_pair's_order": {"agree": 26, "disagree": 0, "too_close_to_tell": 2}, "mean_difference": -0.0238, "mean_absolute_difference_as_percent_of_the_mean_size": 13.0, "mean_absolute_difference_in_changes_between_members_as_percent_of_their_mean_size": 14.5}}}, {"quantity": "activation energy of that mover's dilute flux in the easiest direction less the perfect crystal's, in eV (with the segregation energy counted)", "methods_and_checks": ["r²SCAN forms and saddles in the DFT code, from a learned potential's search, with the other methods as single points on those structures, scaled to their own lattices. They're at 0 K, with one defect in a small periodic cell. Each migration barrier counts from the lowest state in its own cell, so a boundary that binds the mover can have a higher one than the crystal and still carry more. A migration barrier leaves out the cost of forming the defect. Antisites weren't sought beside a guest, while one of the host's own defects stands for any small group that was found with that atom less or more. Too few measurements could be compared to pass or fail our migration barriers in conducting compounds. The mean error of r²SCAN was 1.56 eV for 3 loosely measured activation energies of guests in films of TiN (205% of their size, with all of ours too high). Such measurements disagree widely, and a film may have open gaps between its grains."], "members": [{"member": "H as an interstitial", "r²SCAN": -0.31, "PBEsol": -0.28, "RPBE": -0.31}, {"member": "B as an interstitial", "r²SCAN": -1.61, "PBEsol": -1.44, "RPBE": -1.39}, {"member": "C as an interstitial", "r²SCAN": -1.39, "PBEsol": -1.25, "RPBE": -1.17}, {"member": "N as an interstitial", "r²SCAN": -0.71, "PBEsol": -0.58, "RPBE": -0.6}, {"member": "O as an interstitial", "r²SCAN": -0.65, "PBEsol": -0.47, "RPBE": -0.52}, {"member": "F as an interstitial", "r²SCAN": -0.97, "PBEsol": -0.81, "RPBE": -0.85}, {"member": "the Al interstitial", "r²SCAN": -0.86, "PBEsol": -0.81, "RPBE": -0.79}, {"member": "the Sc interstitial", "note": "In the perfect crystal its lowest form is Sc on Al and what that has displaced, which in r²SCAN is 0.26 eV under the lowest listed one with no antisite. For the Sc interstitial, at the boundary: its route along [1-10] passes a form with an atom on another element's site, and such routes weren't sought systematically. For the Sc interstitial, in the perfect crystal: its lowest form has an atom on another element's site, and might come apart. For the Sc interstitial, in the perfect crystal: its route in any direction passes a form with an atom on another element's site, and such routes weren't sought systematically.", "r²SCAN": -1.3, "PBEsol": -1.24, "RPBE": -1.25}], "agreement": {"margin": 0.05, "all methods": {"on_each_member's_sign": {"agree": 8, "disagree": 0}, "on_each_pair's_order": {"agree": 26, "disagree": 1, "too_close_to_tell": 1}}, "PBEsol against r²SCAN": {"on_each_member's_sign": {"agree": 8, "disagree": 0}, "on_each_pair's_order": {"agree": 26, "disagree": 0, "too_close_to_tell": 2}, "mean_difference": 0.115, "mean_absolute_difference_as_percent_of_the_mean_size": 11.8, "mean_absolute_difference_in_changes_between_members_as_percent_of_their_mean_size": 13.4}, "RPBE against r²SCAN": {"on_each_member's_sign": {"agree": 8, "disagree": 0}, "on_each_pair's_order": {"agree": 27, "disagree": 1}, "mean_difference": 0.115, "mean_absolute_difference_as_percent_of_the_mean_size": 11.8, "mean_absolute_difference_in_changes_between_members_as_percent_of_their_mean_size": 17.6}}}]}